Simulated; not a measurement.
{"formula": "Ra2MgUO6", "space_group": "Fm-3m", "property": "effective masses", "method": {"name": "r²SCAN without spin–orbit coupling or phonons, as the bare bands' conductivity masses, averaged over each edge's carriers at 300 K", "program": "The DFT code and BoltzTraP2 26.3.1"}, "notes": ["The distance to the next band is the least at one k-point, among the states within 0.1 eV of the edge.", "A density-of-states mass gives the effective density of states at 300 K, and can lie under the conductivity mass where a band isn't parabolic.", "Values are capped at 50 mₑ. A heavier mass is only rough, and the interpolation's noise can make it far too light.", "In reality an actinide's 5f bands are much changed by spin–orbit coupling and by correlation, which are left out, so the figures for any edge that is made of them are only a rough guide.", "Coordinates of k are in the reciprocal axes of the conventional cell.", "The remaining notes are on the crystal's structure and ground state.", "Nearly all the compounds of Ra from which the hull is built are copies of like elements' compounds, so a missing competing phase is likelier than usual.", "Where empty 5f levels set the gap, that in r²SCAN can be far narrower than a hybrid functional's, and we haven't tested it against measurement.", "With spin–orbit coupling a gap in r²SCAN is usually too narrow, so it needn't be nearer the real one than the gap without."], "caution": "Some of these results are doubtful; see the notes after them.", "values": {"electron_mass_mₑ": "over 50", "electron_density_of_states_mass_mₑ": 33, "effective_density_of_conduction_states_at_300_K_per_cm3": 4.7e+21, "conduction_bottom_at": "Γ", "distance_to_the_next_conduction_band_eV": 0.8, "hole_mass_mₑ": 3.3, "hole_density_of_states_mass_mₑ": 13, "effective_density_of_valence_states_at_300_K_per_cm3": 1.2e+21, "valence_top_at": "near k = (0.64, 0.64, 0)", "distance_to_the_next_valence_band_eV": 0.0}, "structure": {"cell": {"a": 8.504}, "sites": [["Ra", "8c", 0.25, 0.25, 0.25], ["Mg", "4a", 0, 0, 0], ["U", "4b", 0.5, 0.5, 0.5], ["O", "24e", 0.2538, 0, 0]], "relaxed_in": "r²SCAN", "starting_structure": "a guess, made by putting other elements into another crystal's structure, with its cell estimated from like compounds, by learned potentials and a fit to DFT's volumes"}, "ground_state": {"method": "r²SCAN", "program": "dft", "energy_above_hull_meV_per_atom": 0, "magnetic_order": "none"}, "notes_on_the_results": {"notes": ["Electrons, whose edge lies at Γ: 150 mₑ in all directions. Their density-of-states mass, with all bands and valleys, is 32.6 mₑ. At the edge's own wavevector, the next band lies 0.94 eV higher. Among the states within 0.1 eV of the edge, that vertical distance falls to about 0.80 eV.", "With spin–orbit coupling the conduction bottom is at L, so the electrons' masses may differ from these."], "on_the_method": {"known_error": "We have no test on bands as narrow as its electrons' and holes', whose masses depend strongly on the functional, and whose real carriers often hop as small polarons."}}, "run_times": {"this_property": ["r²SCAN single point with band energies, 3 runs (10 atoms, 4×4×4 k-mesh): from 5 s (bands at 20 k-points) to 16 s (bands at 121 k-points) on 4 vCPUs, summing to 35 s.", "r²SCAN single point with band energies, 2 runs (10 atoms, 4×4×4 k-mesh, bands at 320 k-points): 8 to 16 s each on 16 vCPUs.", "BoltzTraP2, band interpolation and Boltzmann transport (10 atoms, 5 bands, 199 irreducible k-points): 6 s on 4 vCPUs (Intel Xeon).", "Together these used 9.1 vCPU-minutes."]}}